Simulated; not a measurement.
{"series": "Core-level shifts of the host's atoms around a guest on a site of Al next to Y on a site of Al in α-Al₂O₃", "what_changes": "the guest and the charge, and with them at times the shape or the kind of site", "about": "These values are gathered from the members' own records, and the series may have further members that aren't given here. A pair of members is compared in the methods that have both. The methods disagree on it if two put it in opposite orders, each by more than any stated margin, and it's otherwise too close to tell if one is within that margin. Signs are counted likewise. A percentage is null where the mean size is within the margin. Agreement between methods doesn't show that they're right.", "quantities": [{"quantity": "the O 1s shift of any O that is bonded to H, or else of the defect's own O, or else of the one whose bonds it changes most, or if our count of bonds finds none, of the one within 5.5 Å that has the largest initial-state shift, against its own site in the perfect crystal (or, if it's on none, the mean of the sites), in eV", "methods_and_checks": ["Each is a ΔSCF shift in VASP, with a whole core hole, on r²SCAN's structure in a cell of 190 sites, and is positive for a higher binding energy. A small v is a vacancy. This method missed its lab check: r²SCAN's shifts of hosts' atoms were a mean 56% off those measured for the same bonds at surfaces, at interfaces and in films, mostly too large at charged defects and too small at neutral ones, and its shifts of guests were 89% off. That of Si–H in silicon had the wrong sign, and no metal's line was checked."], "members": [{"member": "C_Al–Y_Al(+1)", "note": "The O is on or near a site of its own, 1.3 Å from the nearest part of the defect, and has 1 C at 1.30 Å, 1 Al at 2.02 Å and 1 Y at 2.38 Å.", "r²SCAN": 2.93, "HSE06": 2.96, "PBEsol": 2.78}, {"member": "C_Al–Y_Al(-1)", "note": "The O is on or near a site of its own, 1.5 Å from the nearest part of the defect, and has 1 C at 1.47 Å, 2 Al at 1.91 to 2.10 Å and 1 Y at 2.24 Å. Another O's initial-state shift in r²SCAN is the other way, -1.99 eV against this one's +0.87.", "r²SCAN": 0.55, "HSE06": 0.6, "PBEsol": 0.57}, {"member": "Ca_Al–Y_Al(-1)", "note": "The O is on or near a site of its own, 2.0 Å from the nearest part of the defect, and has 2 Al at 1.79 to 1.90 Å, 1 Y at 2.04 Å and 1 Ca at 2.23 Å.", "r²SCAN": -1.46, "HSE06": -1.43, "PBEsol": -1.39}, {"member": "Ga_Al–Y_Al(-2)", "note": "The O is on or near a site of its own, 2.1 Å from the nearest part of the defect, and has 2 Al at 1.74 to 1.75 Å and 1 Y at 2.15 Å.", "r²SCAN": -2.69, "HSE06": -2.68, "PBEsol": -2.55}, {"member": "Ga_Al–Y_Al(0)", "note": "The O is on or near a site of its own, 2.0 Å from the nearest part of the defect, and has 2 Al at 1.83 to 1.85 Å, 1 Ga at 2.04 Å and 1 Y at 2.28 Å.", "r²SCAN": -0.51, "HSE06": -0.49, "PBEsol": -0.5}, {"member": "Ge_Al–Y_Al(+1)", "note": "The O is on or near a site of its own, 1.9 Å from the nearest part of the defect, and has 2 Al at 1.86 to 1.91 Å, 1 Ge at 1.94 Å and 1 Y at 2.35 Å.", "r²SCAN": 0.37, "HSE06": 0.4, "PBEsol": 0.36}, {"member": "Ge_Al–Y_Al(-1)", "note": "The O is on or near a site of its own, 2.0 Å from the nearest part of the defect, and has 2 Al at 1.80 to 1.92 Å, 1 Y at 2.05 Å and 1 Ge at 2.16 Å.", "r²SCAN": -1.37, "HSE06": -1.34, "PBEsol": -1.32}, {"member": "Hf_Al–Y_Al(+1)", "note": "The O is on or near a site of its own, 2.1 Å from the nearest part of the defect, and has 2 Al at 1.87 to 1.88 Å, 1 Hf at 2.09 Å and 1 Y at 2.36 Å.", "r²SCAN": 0.16, "HSE06": 0.2, "PBEsol": 0.15}, {"member": "Hf_Al–Y_Al(-1)", "note": "The O is on or near a site of its own, 2.0 Å from the nearest part of the defect, and has 2 Al at 1.80 to 2.02 Å, 1 Hf at 2.05 Å and 1 Y at 2.09 Å.", "r²SCAN": -1.13, "HSE06": -1.08, "PBEsol": -1.04}, {"member": "La_Al–Y_Al(0)", "note": "The O is on or near a site of its own, 2.1 Å from the nearest part of the defect, and has 2 Al at 1.80 to 1.92 Å, 1 La at 2.15 Å and 1 Y at 2.22 Å.", "r²SCAN": -0.96, "HSE06": -0.91, "PBEsol": -0.89}, {"member": "Mg_Al–Y_Al(-1)", "note": "The O is on or near a site of its own, 2.0 Å from the nearest part of the defect, and has 2 Al at 1.79 to 1.87 Å, 1 Mg at 1.97 Å and 1 Y at 2.23 Å.", "r²SCAN": -1.29, "HSE06": -1.27, "PBEsol": -1.25}, {"member": "Si_Al–Y_Al(+1)", "note": "The O is on or near a site of its own, 1.9 Å from the nearest part of the defect, and has 1 Si at 1.86 Å, 2 Al at 1.86 to 1.93 Å and 1 Y at 2.34 Å.", "r²SCAN": 0.46, "HSE06": 0.49, "PBEsol": 0.46}, {"member": "Si_Al–Y_Al(-1)", "note": "The O is on or near a site of its own, 2.1 Å from the nearest part of the defect, and has 2 Al at 1.73 to 1.74 Å and 1 Y at 2.15 Å.", "r²SCAN": -2.22, "HSE06": -2.2, "PBEsol": -2.1}, {"member": "Y_Al–Y_Al(0)", "note": "The O is on or near a site of its own, 2.1 Å from the nearest part of the defect, and has 2 Al at 1.81 to 1.94 Å and 2 Y at 2.06 to 2.22 Å.", "r²SCAN": -0.76, "HSE06": -0.72, "PBEsol": -0.71}], "agreement": {"margin": 0.1, "all methods": {"on_each_member's_sign": {"agree": 14, "disagree": 0}, "on_each_pair's_order": {"agree": 87, "disagree": 0, "too_close_to_tell": 4}}, "HSE06 against r²SCAN": {"on_each_member's_sign": {"agree": 14, "disagree": 0}, "on_each_pair's_order": {"agree": 87, "disagree": 0, "too_close_to_tell": 4}, "mean_difference": 0.0321, "mean_absolute_difference_as_percent_of_the_mean_size": 2.7, "mean_absolute_difference_in_changes_between_members_as_percent_of_their_mean_size": 0.9}, "PBEsol against r²SCAN": {"on_each_member's_sign": {"agree": 14, "disagree": 0}, "on_each_pair's_order": {"agree": 87, "disagree": 0, "too_close_to_tell": 4}, "mean_difference": 0.035, "mean_absolute_difference_as_percent_of_the_mean_size": 4.9, "mean_absolute_difference_in_changes_between_members_as_percent_of_their_mean_size": 4.9}}}]}